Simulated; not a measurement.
{"subject": "Diffusion of F as an interstitial, or on a site beside an interstitial N atom, along the (10-12) twin boundary of TaN (WC type)", "series": ["Interstitials diffusing along the (10-12) twin boundary of TaN (WC type), in which the moving element changes", "Diffusion of F as an interstitial, or on a site beside an interstitial N atom, along grain boundaries of TaN (WC type), in which the boundary changes"], "method": "Plane-wave PAW r²SCAN, at a cutoff of 570 eV, with no spin–orbit coupling, zero-point energy, tunnelling or entropy. The periodic cell has 176 sites and one defect, 8.3 Å from its images. Its size is fixed, as are the atoms at its second boundary, 14.3 Å away. The perfect crystal's cell has 128 sites, and meshes that are about as dense. The perfect crystal's lowest form was also relaxed in r²SCAN in a cell of 432 sites. That changes its lowest energy by -0.15 eV in r²SCAN, and the segregation energies count from there. PBEsol and RPBE take r²SCAN's change. The perfect crystal's barriers are still the smaller cell's. A learned potential proposed the defect's forms and the hops between them, some of several atoms at once, within about 4.5 Å of the boundary. An optimiser of ours then relaxed on r²SCAN's forces the forms that might be lowest, and the forms and saddles of the lowest routes, aiming at 0.03 eV/Å, on 5 k-points and with a Gaussian smearing of 0.25 eV. Those runs had no spin. Hops in which atoms pass from site to site in a ring round the cell were left out. Each relaxed hop was traced from end to end, in steps that move no atom by more than about 1 Å, so a short one may have no points but its ends and its top. No frequencies were calculated. Each energy is a single point on 29 k-points, with a search for lower electronic states, extrapolated from a smearing of 0.15 eV. There the program solves a few k-points and interpolates to the rest, and the search's trials take a coarser mesh. The other methods are such single points on r²SCAN's deciding structures, on 29 k-points, scaled to their own volume of TaN: PBEsol (510 eV, lengths × 0.9954) and RPBE (510 eV, lengths × 1.0098). Lengths, charges and moments are r²SCAN's. A route is a chain of hops that carries F on without end, at least partly along the named direction, and its migration barrier is its highest point over that defect's lowest form. A guest and its vacancy or extra atom travel together, within about half the cell's width, so routes on which they part are left out. Of the host's atoms only N was sent from site to site, so forms and routes with antisites weren't sought, though any that turned up count. They could raise or lower the barrier. Each migration barrier counts from the lowest state in its own cell, so where the boundary binds the mover it can have a higher one than the crystal and still carry more.", "known_errors": "In random cases without a gap, a second search, twice as hard and on another potential, changed the easiest direction's value by 0.03 eV on average (2% of the mean value), and by over 0.1 eV in 4 of 32, and the other direction's by 0.02 eV on average (1% of the mean value), and by over 0.1 eV in 3 of 32. In tests, mostly of metals' grain boundaries, a new search in a cell of about twice the area changed the easiest direction's value by 0.15 eV on average (8% of the mean value), and by over 0.1 eV in 7 of 12, and the other direction's by 0.13 eV on average (6% of the mean value), and by over 0.1 eV in 3 of 11. One ordered boundary or interface at 0 K isn't a real one, which is more disordered and has many routes. ", "lab_check": "Too few measurements could be compared to pass or fail our migration barriers in conducting compounds. The mean error of r²SCAN was 1.56 eV for 3 loosely measured activation energies of guests in films of TiN (205% of their size, with all of ours too high). Such measurements disagree widely, and a film may have open gaps between its grains.", "clean_boundary": {"method": "r²SCAN", "crystal": "WC type", "disorientation_deg": 82.25, "energy_J_m2": 1.331, "excess_volume_A": 0.49, "work_of_separation_J_m2": 5.27, "roomiest_hole_radius_A": 2.19, "roomiest_hole_radius_in_the_bulk_A": 1.84, "repeat_in_coincidence_cells": 1, "found_by": "A search of 13,492 trials on interatomic potentials, ranked by the learned PET-MAD, varied the grains' slide, the boundary's number of atoms and its repeat, at the crystal's composition. r²SCAN relaxed the lowest candidates, and this is the lowest of those that ended soundly, or the simplest that ties with it."}, "doubts": ["Some of these results are doubtful; see the notes after them."], "in_the_perfect_crystal": [{"defect": "F as an interstitial, or on a site beside an interstitial N atom", "searched": {"PET-MAD": {"starts": 94, "forms": 19, "paths": 41}, "r²SCAN": {"forms": 1, "paths": 1}}, "forms": [{"form": "A", "F": {"neighbours_A": {"Ta": [1.91, 1.91, 1.91], "N": [2.32, 2.32, 2.32, 2.32, 2.32, 2.32]}, "next_atom_beyond_those_A": 3.35, "Voronoi_volume_A3": 8.2, "from_the_nearest_N_site_A": 2.23, "Bader_charge_e": -0.74}, "over_the_lowest_form_eV": {"r²SCAN": 0.0}}], "main_hops": [{"hop": 1, "between_forms": ["A", "A"], "atoms_that_move_A": [["F", 2.88]], "F_at_the_top": {"neighbours_A": {"N": [2.01, 2.01, 2.01], "Ta": [2.26, 2.26, 2.26, 2.26, 2.26, 2.26]}, "next_atom_beyond_those_A": 3.33, "Voronoi_volume_A3": 8.2, "Bader_charge_e": -0.85, "moment_muB": 0.04}, "top_over_its_two_ends_eV": {"r²SCAN": [3.85, 3.85]}, "top_over_the_lowest_form_eV": {"r²SCAN": 3.85}}], "lowest_route_in_any_direction": {"hops_in_a_repeat": 1, "repeat_A": 2.88, "highest_hop": 1, "migration_barrier_eV": {"r²SCAN": 3.85, "PBEsol": 3.27, "RPBE": 3.36}}}], "at_the_boundary": [{"defect": "F as an interstitial, or on a site beside an interstitial N atom", "searched": {"PET-MAD": {"starts": 187, "forms": 69, "paths": 1353}, "r²SCAN": {"forms": 12, "paths": 13, "further_tops_looked_at": 10}}, "forms": [{"form": "A", "F": {"height_A": 0.52, "neighbours_A": {"Ta": [2.05, 2.16, 2.16, 2.32], "N": [2.39, 2.39, 2.53, 2.53]}, "next_atom_beyond_those_A": 3.06, "Voronoi_volume_A3": 12.0, "from_the_nearest_N_site_A": 2.34, "Bader_charge_e": -0.83}, "over_the_lowest_form_eV": {"r²SCAN": 0.0}}, {"form": "B", "F": {"height_A": 0.37, "neighbours_A": {"Ta": [2.2, 2.38, 2.38, 2.46, 2.46], "N": [2.54, 2.59, 2.71, 2.71, 2.87, 2.87, 2.92, 2.92]}, "next_atom_beyond_those_A": 3.39, "Voronoi_volume_A3": 12.2, "from_the_nearest_N_site_A": 0.21, "Bader_charge_e": -0.82}, "N_atom_farthest_off_a_site": {"height_A": 0.46, "neighbours_A": {"Ta": [2.11, 2.11, 2.14, 2.4, 2.4, 2.47], "N": [2.51, 2.68], "F": [2.59]}, "next_atom_beyond_those_A": 3.03, "Voronoi_volume_A3": 10.9, "from_the_nearest_N_site_A": 2.38}, "F_to_that_A": 2.59, "host_atoms_well_off_their_sites": 1, "over_the_lowest_form_eV": {"r²SCAN": 0.75}}, {"form": "C", "F": {"height_A": 0.59, "neighbours_A": {"Ta": [2.09, 2.14, 2.14]}, "next_atom_beyond_those_A": 2.46, "Voronoi_volume_A3": 12.0, "from_the_nearest_N_site_A": 2.48, "Bader_charge_e": -0.86}, "over_the_lowest_form_eV": {"r²SCAN": 1.35}}, {"form": "D", "F": {"height_A": 1.75, "neighbours_A": {"Ta": [2.11, 2.11, 2.3, 2.3, 2.5], "N": [2.46, 2.57]}, "next_atom_beyond_those_A": 2.71, "Voronoi_volume_A3": 11.2, "from_the_nearest_N_site_A": 0.31, "Bader_charge_e": -0.85}, "N_atom_farthest_off_a_site": {"height_A": 0.39, "neighbours_A": {"Ta": [2.17, 2.18, 2.18, 2.2, 2.2]}, "next_atom_beyond_those_A": 2.46, "Voronoi_volume_A3": 10.6, "from_the_nearest_N_site_A": 2.21}, "F_to_that_A": 2.46, "host_atoms_well_off_their_sites": 1, "over_the_lowest_form_eV": {"r²SCAN": 1.66}}], "main_hops": [{"hop": 1, "between_forms": ["A", "C"], "atoms_that_move_A": [["F", 1.87]], "F_at_the_top": {"height_A": 0.38, "neighbours_A": {"Ta": [2.07, 2.24, 2.24], "N": [2.35]}, "next_atom_beyond_those_A": 2.59, "Voronoi_volume_A3": 12.8, "Bader_charge_e": -0.86}, "top_over_its_two_ends_eV": {"r²SCAN": [1.8, 0.45]}, "top_over_the_lowest_form_eV": {"r²SCAN": 1.8}}, {"hop": 2, "between_forms": ["D", "B"], "atoms_that_move_A": [["F", 3.79], ["N", 2.43], ["N", 2.23]], "F_at_the_top": {"height_A": 1.41, "neighbours_A": {"Ta": [1.95, 2.1], "N": [2.11, 2.23, 2.24, 2.43]}, "next_atom_beyond_those_A": 2.61, "Voronoi_volume_A3": 10.2, "Bader_charge_e": -0.75}, "top_over_its_two_ends_eV": {"r²SCAN": [2.35, 3.26]}, "top_over_the_lowest_form_eV": {"r²SCAN": 4.02}}], "lowest_route_along_[1-210]": {"hops_in_a_repeat": 2, "repeat_A": {"[1-210]": 2.94, "[10-1-1]": 0.0}, "highest_hop": 1, "migration_barrier_eV": {"r²SCAN": 1.8, "PBEsol": 1.7, "RPBE": 1.63}}, "lowest_route_along_[10-1-1]": {"hops_in_a_repeat": 6, "repeat_A": {"[1-210]": 5.87, "[10-1-1]": 5.85}, "highest_hop": 2, "migration_barrier_eV": {"r²SCAN": 4.02, "PBEsol": 4.01, "RPBE": 3.48}}}], "result": {"in the perfect crystal": {"migration_barrier_eV": {"r²SCAN": 3.85, "PBEsol": 3.27, "RPBE": 3.36}}, "along [1-210]": {"migration_barrier_eV": {"r²SCAN": 1.8, "PBEsol": 1.7, "RPBE": 1.63}}, "along [10-1-1]": {"migration_barrier_eV": {"r²SCAN": 4.02, "PBEsol": 4.01, "RPBE": 3.48}}, "segregation_energy_eV_negative_if_bound": {"r²SCAN": -3.39, "PBEsol": -3.42, "RPBE": -3.17}, "easiest_top_over_the_lowest_state_in_the_perfect_crystal_eV": {"r²SCAN": -1.59, "PBEsol": -1.72, "RPBE": -1.54}, "easiest_direction_less_the_perfect_crystal_eV": {"r²SCAN": -2.05, "PBEsol": -1.56, "RPBE": -1.73}, "agreement": "The methods agree on the sign. In r²SCAN, PBEsol and RPBE the migration barrier is lower along the boundary. They span 0.49 eV, or 24% of the largest.", "with_the_segregation_energy_counted": {"about": "That difference plus the segregation energy is the change in the activation energy of the flux that this defect carries, while it's dilute and in equilibrium with the perfect crystal. A strongly bound one soon fills its sites, and then gains less. Another defect may carry more.", "easiest_direction_less_the_perfect_crystal_eV": {"r²SCAN": -5.44, "PBEsol": -4.99, "RPBE": -4.9}, "agreement": "The methods agree on the sign. In r²SCAN, PBEsol and RPBE that flux has a lower activation energy along the boundary. They span 0.54 eV, or 10% of the largest."}, "log10_rates": {"about": "The common logarithm of (kT/h) exp(−E/kT), per second, with that migration barrier as E. The prefactor is assumed, and entropies and correlation are left out, so it may be off by a few powers of ten. It's for a defect that is already there.", "at_100_C": {"easiest direction": {"r²SCAN": -11.4, "PBEsol": -10.1, "RPBE": -9.1, "spread": 2.3}, "perfect crystal": {"r²SCAN": -39.1, "PBEsol": -31.3, "RPBE": -32.5, "spread": 7.8}}, "at_400_C": {"easiest direction": {"r²SCAN": -0.3, "PBEsol": 0.4, "RPBE": 0.9, "spread": 1.2}, "perfect crystal": {"r²SCAN": -15.7, "PBEsol": -11.3, "RPBE": -12.0, "spread": 4.4}}}}, "structures": {"of": "F as an interstitial, or on a site beside an interstitial N atom, at the boundary, relaxed in r²SCAN", "cell_A": [[5.873, 5.8473, 0.0], [-5.873, 5.8473, 0.0], [0.0, 0.0, 28.5803]], "boundary_at_z_A": 14.29, "symbols": "Ta Ta Ta Ta Ta Ta Ta Ta Ta Ta Ta Ta N N N N N N N N N N N N Ta Ta Ta Ta Ta Ta Ta Ta Ta Ta Ta Ta Ta Ta Ta Ta Ta Ta Ta Ta Ta Ta Ta Ta Ta Ta Ta Ta Ta Ta Ta Ta Ta Ta Ta Ta Ta Ta Ta Ta Ta Ta Ta Ta Ta Ta Ta Ta Ta Ta Ta Ta Ta Ta Ta Ta Ta Ta Ta Ta Ta Ta Ta Ta Ta Ta Ta Ta Ta Ta Ta Ta Ta Ta Ta Ta N N N N N N N N N N N N N N N N N N N N N N N N N N N N N N N N N N N N N N N N N N N N N N N N N N N N N N N N N N N N N N N N N N N N N N N N N N N N F", "lowest_form_A": [[-1.47, 10.4, 0.21], [-2.94, 7.7, 1.79], [-1.47, 7.28, 27.57], [1.47, 4.55, 0.21], [0.0, 1.85, 1.79], [1.47, 1.44, 27.57], [1.47, 10.4, 0.21], [-0.0, 7.7, 1.79], [1.47, 7.28, 27.57], [4.4, 10.4, 0.21], [2.94, 7.7, 1.79], [4.4, 7.28, 27.57], [-2.94, 6.3, 0.2], [-2.94, 9.8, 1.61], [-1.47, 10.99, 26.83], [0.0, 0.46, 0.2], [-0.0, 3.95, 1.61], [1.47, 5.14, 26.83], [-0.0, 6.3, 0.2], [-0.0, 9.8, 1.61], [1.47, 10.99, 26.83], [2.94, 6.3, 0.2], [2.94, 9.8, 1.61], [4.4, 10.99, 26.83], [-1.47, 9.98, 3.14], [-2.94, 6.38, 4.37], [-1.47, 8.59, 5.64], [-2.94, 10.8, 6.89], [-1.47, 7.17, 8.14], [-2.94, 9.38, 9.4], [-1.47, 11.59, 10.64], [-2.94, 7.98, 11.95], [-1.47, 10.24, 13.26], [-1.46, 7.13, 14.5], [-2.86, 9.84, 16.17], [-1.46, 7.54, 17.46], [-2.94, 11.16, 18.71], [-1.47, 8.94, 19.97], [-2.94, 6.73, 21.21], [-1.47, 10.36, 22.46], [-2.94, 8.16, 23.73], [-1.47, 5.94, 24.96], [-2.94, 9.55, 26.25], [1.47, 4.14, 3.14], [0.0, 0.53, 4.37], [1.47, 2.74, 5.65], [-0.0, 4.96, 6.89], [1.47, 1.32, 8.15], [-0.0, 3.53, 9.4], [1.47, 5.77, 10.6], [0.0, 2.13, 11.95], [1.47, 4.49, 13.1], [1.47, 1.06, 14.55], [-0.08, 3.99, 16.17], [1.47, 1.7, 17.47], [0.0, 5.31, 18.71], [1.47, 3.1, 19.97], [0.0, 0.88, 21.21], [1.47, 4.52, 22.47], [0.0, 2.31, 23.73], [1.47, 0.1, 24.96], [0.0, 3.7, 26.25], [1.47, 9.98, 3.14], [0.0, 6.38, 4.37], [1.47, 8.59, 5.64], [0.0, 10.8, 6.89], [1.47, 7.18, 8.13], [-0.0, 9.38, 9.41], [1.47, 11.59, 10.65], [-0.01, 7.97, 11.94], [1.47, 10.2, 13.24], [1.47, 7.1, 14.5], [0.0, 9.81, 16.1], [1.47, 7.54, 17.45], [0.0, 11.16, 18.69], [1.47, 8.94, 19.96], [-0.0, 6.73, 21.22], [1.47, 10.36, 22.46], [0.0, 8.16, 23.73], [1.47, 5.94, 24.96], [0.0, 9.55, 26.25], [4.4, 9.98, 3.14], [2.94, 6.38, 4.37], [4.4, 8.59, 5.64], [2.94, 10.8, 6.89], [4.41, 7.17, 8.14], [2.94, 9.38, 9.41], [4.4, 11.59, 10.64], [2.94, 7.97, 11.94], [4.4, 10.24, 13.26], [4.4, 7.13, 14.5], [2.93, 9.81, 16.1], [4.4, 7.54, 17.46], [2.93, 11.16, 18.69], [4.4, 8.94, 19.97], [2.94, 6.73, 21.22], [4.4, 10.36, 22.46], [2.94, 8.16, 23.73], [4.4, 5.94, 24.96], [2.94, 9.55, 26.25], [-1.47, 6.34, 2.82], [-2.94, 8.54, 4.0], [-1.47, 10.77, 5.23], [-2.94, 7.14, 6.48], [-1.47, 9.36, 7.74], [-2.93, 11.57, 8.97], [-1.47, 7.94, 10.24], [-2.94, 10.18, 11.48], [-1.47, 6.54, 12.54], [-2.93, 11.23, 14.49], [-2.92, 7.71, 15.93], [-1.46, 11.18, 17.14], [-2.93, 8.99, 18.31], [-1.47, 6.76, 19.55], [-2.94, 10.4, 20.8], [-1.47, 8.18, 22.06], [-2.94, 5.97, 23.3], [-1.47, 9.6, 24.55], [-2.94, 7.38, 25.84], [1.47, 0.49, 2.82], [0.0, 2.7, 4.0], [1.47, 4.92, 5.23], [0.0, 1.29, 6.48], [1.47, 3.51, 7.74], [-0.01, 5.72, 8.97], [1.47, 2.09, 10.24], [0.0, 4.33, 11.48], [1.47, 0.68, 12.54], [-0.0, 5.39, 14.49], [-0.02, 1.86, 15.93], [1.47, 5.34, 17.14], [-0.01, 3.14, 18.31], [1.47, 0.92, 19.55], [-0.0, 4.55, 20.8], [1.47, 2.33, 22.06], [0.0, 0.12, 23.3], [1.47, 3.75, 24.56], [0.0, 1.54, 25.84], [1.47, 6.34, 2.81], [0.0, 8.54, 4.0], [1.47, 10.77, 5.23], [-0.0, 7.14, 6.48], [1.47, 9.36, 7.74], [0.0, 11.57, 8.99], [1.47, 7.95, 10.23], [0.0, 10.15, 11.52], [1.47, 6.54, 12.5], [-0.0, 11.2, 14.5], [0.0, 7.71, 15.91], [1.47, 11.21, 17.11], [0.0, 8.98, 18.31], [1.47, 6.76, 19.55], [0.0, 10.4, 20.8], [1.47, 8.18, 22.06], [-0.0, 5.97, 23.3], [1.47, 9.6, 24.55], [0.0, 7.38, 25.84], [4.4, 6.34, 2.82], [2.94, 8.54, 4.0], [4.4, 10.77, 5.23], [2.94, 7.14, 6.48], [4.4, 9.36, 7.74], [2.94, 11.57, 8.99], [4.41, 7.94, 10.24], [2.94, 10.15, 11.52], [4.41, 6.54, 12.54], [2.94, 11.2, 14.5], [2.93, 7.71, 15.91], [4.4, 11.18, 17.14], [2.93, 8.98, 18.32], [4.4, 6.76, 19.55], [2.94, 10.4, 20.8], [4.4, 8.18, 22.06], [2.94, 5.97, 23.3], [4.4, 9.6, 24.55], [2.94, 7.38, 25.84], [1.47, 3.36, 14.81]], "top_of_the_easiest_route_A": [[-1.47, 10.4, 0.21], [-2.94, 7.7, 1.79], [-1.47, 7.28, 27.57], [1.47, 4.55, 0.21], [0.0, 1.85, 1.79], [1.47, 1.44, 27.57], [1.47, 10.4, 0.21], [0.0, 7.7, 1.79], [1.47, 7.28, 27.57], [4.4, 10.4, 0.21], [2.94, 7.7, 1.79], [4.4, 7.28, 27.57], [-2.94, 6.3, 0.2], [-2.94, 9.8, 1.61], [-1.47, 10.99, 26.83], [0.0, 0.46, 0.2], [0.0, 3.95, 1.61], [1.47, 5.14, 26.83], [0.0, 6.3, 0.2], [0.0, 9.8, 1.61], [1.47, 10.99, 26.83], [2.94, 6.3, 0.2], [2.94, 9.8, 1.61], [4.4, 10.99, 26.83], [-1.47, 9.98, 3.14], [-2.94, 6.37, 4.37], [-1.48, 8.58, 5.65], [-2.95, 10.79, 6.89], [-1.48, 7.16, 8.15], [-2.95, 9.37, 9.41], [-1.48, 11.58, 10.65], [-2.95, 7.95, 11.9], [-1.42, 10.3, 13.27], [-1.39, 6.99, 14.57], [-2.87, 9.86, 16.14], [-1.44, 7.55, 17.47], [-2.92, 11.16, 18.7], [-1.45, 8.96, 19.96], [-2.92, 6.74, 21.21], [-1.46, 10.37, 22.46], [-2.93, 8.16, 23.72], [-1.46, 5.95, 24.96], [-2.93, 9.56, 26.25], [1.46, 4.13, 3.14], [-0.0, 0.52, 4.38], [1.46, 2.73, 5.65], [-0.01, 4.95, 6.89], [1.46, 1.31, 8.15], [-0.02, 3.52, 9.4], [1.45, 5.74, 10.62], [-0.02, 2.12, 11.92], [1.35, 4.51, 13.15], [1.45, 0.88, 14.67], [-0.03, 4.0, 16.14], [1.49, 1.74, 17.45], [0.02, 5.32, 18.7], [1.48, 3.11, 19.96], [0.01, 0.89, 21.21], [1.48, 4.53, 22.46], [0.01, 2.31, 23.72], [1.47, 0.1, 24.96], [0.0, 3.71, 26.25], [1.46, 9.98, 3.14], [-0.01, 6.37, 4.37], [1.46, 8.58, 5.65], [-0.01, 10.79, 6.9], [1.45, 7.16, 8.14], [-0.02, 9.37, 9.42], [1.46, 11.58, 10.66], [-0.02, 7.96, 11.96], [1.48, 10.19, 13.24], [1.5, 7.11, 14.51], [0.02, 9.79, 16.11], [1.49, 7.54, 17.46], [0.02, 11.17, 18.68], [1.48, 8.96, 19.96], [0.01, 6.74, 21.21], [1.48, 10.37, 22.46], [0.01, 8.16, 23.72], [1.47, 5.95, 24.96], [0.0, 9.56, 26.25], [4.4, 9.98, 3.14], [2.93, 6.37, 4.37], [4.4, 8.58, 5.65], [2.92, 10.79, 6.9], [4.39, 7.16, 8.15], [2.92, 9.37, 9.41], [4.38, 11.58, 10.64], [2.92, 7.94, 11.94], [4.41, 10.2, 13.25], [4.41, 7.19, 14.48], [2.96, 9.8, 16.11], [4.42, 7.55, 17.45], [2.95, 11.17, 18.68], [4.42, 8.96, 19.96], [2.95, 6.74, 21.21], [4.41, 10.37, 22.46], [2.94, 8.16, 23.72], [4.41, 5.95, 24.96], [2.94, 9.56, 26.25], [-1.47, 6.33, 2.82], [-2.94, 8.54, 4.0], [-1.48, 10.76, 5.23], [-2.95, 7.13, 6.49], [-1.48, 9.34, 7.74], [-2.95, 11.56, 8.99], [-1.5, 7.92, 10.25], [-2.96, 10.14, 11.53], [-1.49, 6.53, 12.56], [-2.96, 11.18, 14.49], [-2.88, 7.69, 15.92], [-1.45, 11.19, 17.13], [-2.92, 9.0, 18.31], [-1.46, 6.77, 19.55], [-2.92, 10.41, 20.8], [-1.46, 8.19, 22.05], [-2.93, 5.98, 23.3], [-1.46, 9.6, 24.55], [-2.93, 7.38, 25.83], [1.46, 0.49, 2.82], [-0.0, 2.69, 4.0], [1.46, 4.91, 5.23], [-0.01, 1.28, 6.49], [1.46, 3.5, 7.74], [-0.02, 5.71, 8.98], [1.46, 2.08, 10.24], [-0.04, 4.31, 11.47], [1.47, 0.72, 12.6], [0.01, 5.37, 14.53], [0.02, 1.88, 15.91], [1.48, 5.36, 17.14], [0.02, 3.16, 18.3], [1.48, 0.93, 19.54], [0.01, 4.56, 20.8], [1.48, 2.34, 22.05], [0.01, 0.13, 23.3], [1.47, 3.75, 24.55], [0.0, 1.54, 25.83], [1.46, 6.33, 2.82], [-0.0, 8.54, 4.0], [1.46, 10.76, 5.23], [-0.01, 7.13, 6.48], [1.46, 9.35, 7.74], [-0.01, 11.55, 8.99], [1.45, 7.93, 10.24], [-0.01, 10.14, 11.52], [1.45, 6.54, 12.52], [-0.04, 11.18, 14.51], [0.03, 7.7, 15.92], [1.48, 11.24, 17.06], [0.02, 9.0, 18.3], [1.48, 6.77, 19.55], [0.02, 10.41, 20.79], [1.48, 8.19, 22.05], [0.01, 5.98, 23.3], [1.47, 9.6, 24.55], [0.0, 7.38, 25.83], [4.4, 6.33, 2.82], [2.93, 8.54, 4.0], [4.4, 10.76, 5.23], [2.93, 7.13, 6.48], [4.39, 9.34, 7.74], [2.92, 11.55, 8.99], [4.4, 7.92, 10.24], [2.92, 10.13, 11.52], [4.4, 6.53, 12.54], [2.99, 11.15, 14.51], [2.95, 7.71, 15.92], [4.42, 11.2, 17.13], [2.95, 9.0, 18.3], [4.42, 6.77, 19.54], [2.95, 10.41, 20.79], [4.42, 8.19, 22.05], [2.94, 5.98, 23.3], [4.41, 9.6, 24.55], [2.94, 7.38, 25.83], [2.26, 2.82, 13.91]]}, "notes_on_the_results": {"doubts": ["For F as an interstitial, or on a site beside an interstitial N atom, at the boundary: its highest hop along [10-1-1] moves 3 atoms at once, by 8.4 Å in all, in a cell only 8.3 Å wide, so its barrier may depend on that width."]}, "run_times": ["search for forms and paths on the learned potential PET-MAD (177 atoms): 9,136 s on 16 vCPUs (AMD EPYC).", "r²SCAN relaxations of forms, paths and saddles in the DFT code, 14 runs (177 atoms): 13 to 165 s each on one H100.", "force constants on the learned potential PET-MAD, from which DFT's optimiser starts, 11 runs (177 atoms): 47 to 150 s each on 8 vCPUs (AMD EPYC, Intel Xeon).", "search for forms and paths on the learned potential PET-MAD, 13 runs (129 to 177 atoms): 2 to 2,503 s each on 8 vCPUs (AMD EPYC, Intel Xeon).", "r²SCAN single point, with a search for lower electronic states, in the DFT code, 13 runs (128 to 433 atoms): 41 to 135 s each on one H100.", "PBEsol stresses of the perfect crystal, for its lattice, in the DFT code (2 atoms): 7 s on 16 vCPUs (AMD EPYC).", "PBEsol single point, with a search for lower electronic states, in the DFT code, 5 runs (129 to 177 atoms): 26 to 50 s each on one H100.", "RPBE stresses of the perfect crystal, for its lattice, in the DFT code (2 atoms): 10 s on 16 vCPUs (AMD EPYC).", "RPBE single point, with a search for lower electronic states, in the DFT code, 5 runs (129 to 177 atoms): 26 to 43 s each on one H100.", "PBEsol single point, with a search for lower electronic states, in the DFT code, 2 runs (128 to 176 atoms): 1,269 to 1,589 s each on 16 vCPUs (Intel Xeon).", "RPBE single point, with a search for lower electronic states, in the DFT code, 2 runs (128 to 176 atoms): 1,427 to 3,344 s each on 16 vCPUs (Intel Xeon).", "r²SCAN relaxations of forms, paths and saddles in the DFT code, 2 runs (129 atoms): 1,440 to 1,776 s each on 8 vCPUs (AMD EPYC 9755).", "r²SCAN relaxation (129 atoms): 271 s on 8 vCPUs (AMD EPYC).", "r²SCAN relaxation (433 atoms): 48 s on one H100."]}